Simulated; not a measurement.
{"material": "P2₁/c Ag₂SiS₃(001) on Fm-3m LaP(100)", "family": "junctions of semiconductors and insulators", "design": {"substrate": "LaP", "film": "Ag2SiS3", "fit": 1}, "method": "One abrupt interface between two stoichiometric slabs in vacuum, at 0 K, with the film strained to the substrate. Indices are on the axes of each space group's standard setting. Each crystal was relaxed beforehand in r²SCAN+rVV10 in VASP. The learned potential PET-MAD ranked its faces and endings, and with D3 chose the arrangement, and but for magnetic metals and some other magnets set the film's thinning and inner displacements and each slab's far face, which DFT holds as they are. r²SCAN+rVV10 in our DFT code (PAW, 480 eV, dipole correction) relaxed up to 6 Å on each side of the interface, and the same atoms of each slab alone, for up to three pairs of endings. The values are those of the pair with the highest work of separation less the cost of its two cuts, which is the potential's less what the bare slabs gain in DFT. Band edges are those of the unstrained bulk crystals in HSE06, plus any spin–orbit shift from r²SCAN in VASP, lined up by the atoms' potentials in each slab's middle, and followed to the interface along any field there.", "check_against_measurements": {"summary": "The valence offsets were compared with published measurements on 103 pairs, whatever face was measured, and the conduction offsets on 40, many of them derived from measured gaps. They were 0.91 and 0.93 eV off (root mean square). Half of the valence offsets were within 0.38 eV, but 19 missed by over 1 eV, and the worst by 3.9 eV. Sorted afterwards, those with a face that is said to be made neutral by a partly filled plane, or with a warning of a field, did no better than predicting no change, and those with a gap of over 6 eV were about 1.2 eV off. The work and the dipole are unchecked. About a fifth of the library was added after this comparison: most of its magnets, ordered alloys and semimetals, every crystal of over 24 atoms, and those with Pr, Nd or a noble gas.", "properties": {"valence offset": {"bar": "missed, with a mean error in a change of 0.92 eV, against a bar of 0.35 and 1.76 for predicting no change", "least_change_taken_as_resolved": "0.95 eV"}, "conduction offset": {"bar": "missed, with a mean error in a change of 0.70 eV, against a bar of 0.35 and 1.42 for predicting no change", "least_change_taken_as_resolved": "0.95 eV"}}}, "known_limit": "Our DFT code often warns that a k-mesh, which is shifted off Γ, lacks the crystal's symmetry. For 107 bulk crystals with that warning, the HSE06 gaps were within 0.1 eV of VASP's. Its effect on the slabs is untested.", "warnings": ["Nothing tests how far the two crystals would react in time, or whether this interface could be grown. Other faces, endings or oxygen contents can give very different values."], "caution": "Some of these results are doubtful; see the notes after them.", "substrate": {"formula": "LaP", "space_group": "Fm-3m", "lattice_lengths_A": [6.05, 6.05, 6.05], "face": "(100)", "cells_in_the_ending": 1, "outer_planes_before_relaxing": "LaP, LaP at 3.0 Å", "on_the_relaxed_bare_face": "each element's outermost atom lies at a depth of 0.0 Å for P and 0.0 Å for La", "hse06_gap_eV": 0.07, "r2scan_rvv10_gap_without_spin_orbit_coupling_eV": 0.05, "spin_orbit_coupling_included": true, "bare_ionisation_energy_eV": 3.99, "bare_electron_affinity_eV": 3.91}, "film": {"formula": "Ag2SiS3", "space_group": "P2_1/c", "lattice_lengths_A": [6.587, 6.612, 13.043], "face": "(001)", "cells_in_the_ending": 1, "outer_planes_before_relaxing": "Ag, S₂ at 1.1 Å, Ag at 1.6 Å, Si₂S at 2.8 Å (the cut goes through a plane of Ag₂, and leaves it partly filled, with Ag)", "on_the_relaxed_bare_face": "each element's outermost atom lies at a depth of 0.0 Å for Ag, 0.1 Å for S and 1.9 Å for Si", "note": "The lattice lengths are the unstrained crystal's, and the bare levels the strained film's.", "hse06_gap_eV": 2.51, "r2scan_rvv10_gap_without_spin_orbit_coupling_eV": 1.82, "spin_orbit_coupling_included": true, "bare_ionisation_energy_eV": 6.18, "bare_electron_affinity_eV": 3.67}, "fit": "2 cells of Ag₂SiS₃(001) on 5 of LaP(100), with [1-10] along [01-3], in 91.5 Å² and 176 atoms; the film is strained by +2.7% and +2.3% in the plane and −3.2% along its normal", "values": {"valence_offset_eV": -1.47, "conduction_offset_eV": 0.96, "work_of_separation_J_per_m2": 0.81, "shortest_distance_across_A": 2.39, "interface_dipole_eV": 0.72, "alignment": "straddling (type I), with the lower conduction edge in LaP and the higher valence edge in LaP"}, "standard_errors": {}, "definitions": {"valence_offset_eV": "The film's valence edge less the substrate's.", "conduction_offset_eV": "The film's conduction edge less the substrate's.", "work_of_separation_J_per_m2": "The energy to part the interface into two relaxed slabs, with the film still strained.", "shortest_distance_across_A": "The shortest distance between an atom of the substrate and one of the film.", "interface_dipole_eV": "How far joining raises the film's levels against the substrate's, from where a common vacuum level puts them."}, "search": ["the learned potential PET-MAD, with D3's dispersion, relaxed 32 placings of 2 pairs of endings, and has a work of separation of 0.83 J/m² for this one", "LaP ends, before relaxing and in one cell of its face, in LaP, LaP at 3.0 Å", "Ag₂SiS₃ ends, before relaxing and in one cell of its face, in Ag, S₂ at 1.1 Å, Ag at 1.6 Å, Si₂S at 2.8 Å (the cut goes through a plane of Ag₂, and leaves it partly filled, with Ag)"], "other_endings": ["in the same DFT with Ag₂SiS₃ ending in Ag, S₂ at 1.2 Å, Ag at 1.7 Å, Si₂S at 2.8 Å (the cut goes through a plane of Ag₂, and leaves it partly filled, with Ag), which ranks 0.00 J/m² behind: valence offset −1.47 eV, conduction offset +0.96 eV, dipole +0.71 eV and work of separation 0.80 J/m², with a bare ionisation energy of 6.17 eV for Ag₂SiS₃ and Ag–P nearest across (its joined cell's furthest atom, of Ag, moved 2.66 Å; less sure, for a rearranged joined cell)", "another pair of endings ties with the first, in this ranking or in the potential's alone, so its values could have come first"], "bonding": "shortest distance across 2.39 Å (Ag–P, the film's atom first); contacts within 1.17 times their covalent radii and 0.7 Å of both atoms' shortest: Ag–P 3.3 per nm² at 2.39–2.49 Å, S–La 4.4 per nm² at 3.15–3.30 Å, Ag–La 1.1 per nm² at 3.86 Å", "structure": {"cell_A": [[4.278, 8.556, 0.0], [-8.556, 4.278, 0.0], [0.0, 0.0, 57.6]], "symbols": "La P La P La P La P La P La P La P La P La P La P La P La P La P La P La P La P La P La P La P La P La P La P La P La P La P La P La P La P La P La P La P La P La P La P La P La P La P La P La P La P Ag S S Ag S Si Si S Ag S S Ag Ag S S Ag S Si Si S Ag S S Ag Ag S S Ag S Si Si S Ag S S Ag Ag S S Ag S Si Si S Ag S S Ag Ag S S Ag S Si Si S Ag S S Ag Ag S S Ag S Si Si S Ag S S Ag Ag S S Ag S Si Si S Ag S S Ag Ag S S Ag S Si Si S Ag S S Ag", "substrate_atoms": 80, "positions_from_the_learned_potential_A": [[-2.14, 6.43, 6.72], [-4.28, 4.29, 6.67], [-4.28, 4.29, 9.66], [-2.14, 6.42, 9.63], [-2.14, 6.42, 12.64], [-4.28, 4.28, 12.64], [-4.28, 4.28, 15.67], [-2.14, 6.42, 15.67], [-2.14, 6.42, 18.69], [-4.28, 4.28, 18.69], [-4.28, 4.28, 21.72], [-2.14, 6.42, 21.72], [-2.13, 6.41, 24.7], [-4.26, 4.27, 24.74], [-4.24, 4.35, 27.7], [-2.14, 6.5, 27.58], [-2.14, 10.71, 6.72], [-4.28, 8.56, 6.67], [-4.28, 8.56, 9.66], [-2.14, 10.7, 9.63], [-2.14, 10.69, 12.64], [-4.28, 8.56, 12.64], [-4.28, 8.56, 15.67], [-2.14, 10.69, 15.67], [-2.14, 10.69, 18.69], [-4.28, 8.56, 18.69], [-4.28, 8.56, 21.72], [-2.14, 10.69, 21.72], [-2.14, 10.7, 24.67], [-4.3, 8.56, 24.75], [-4.31, 8.48, 27.69], [-2.18, 10.7, 27.5], [-6.41, 6.43, 6.72], [-0.0, 0.01, 6.67], [0.0, 0.01, 9.66], [-6.42, 6.42, 9.63], [-6.42, 6.42, 12.64], [0.0, 0.0, 12.64], [0.0, 0.0, 15.67], [-6.42, 6.42, 15.67], [-6.42, 6.42, 18.69], [0.0, 0.0, 18.69], [0.0, 0.0, 21.72], [-6.42, 6.42, 21.72], [-6.43, 6.41, 24.7], [4.26, 8.54, 24.73], [-8.52, 4.27, 27.72], [-6.37, 6.3, 27.56], [2.14, 6.43, 6.72], [-0.0, 4.29, 6.67], [0.0, 4.29, 9.66], [2.13, 6.42, 9.63], [2.14, 6.42, 12.64], [0.0, 4.28, 12.64], [0.0, 4.28, 15.67], [2.14, 6.42, 15.67], [2.14, 6.42, 18.69], [0.0, 4.28, 18.69], [0.0, 4.28, 21.72], [2.14, 6.42, 21.72], [2.13, 6.41, 24.71], [-0.0, 4.27, 24.77], [0.01, 4.25, 27.81], [2.06, 6.4, 27.65], [-2.14, 2.15, 6.72], [-0.0, 8.56, 6.67], [0.0, 8.56, 9.66], [-2.14, 2.14, 9.63], [-2.14, 2.14, 12.64], [0.0, 8.56, 12.64], [0.0, 8.56, 15.67], [-2.14, 2.14, 15.67], [-2.14, 2.14, 18.69], [0.0, 8.56, 18.69], [0.0, 8.56, 21.72], [-2.14, 2.14, 21.72], [-2.13, 2.13, 24.69], [0.0, 8.56, 24.73], [-0.06, 8.54, 27.72], [-2.11, 2.12, 27.61], [1.11, 8.38, 50.93], [-0.17, 6.34, 50.87], [-2.0, 1.91, 50.82], [0.34, 1.64, 50.0], [2.89, 6.7, 49.17], [0.85, 5.93, 49.08], [-2.97, 2.46, 49.05], [-0.73, 10.26, 48.9], [3.81, 8.58, 47.64], [-0.12, 6.56, 47.32], [-1.87, 2.09, 47.29], [1.02, 8.57, 46.22], [-3.14, 10.76, 46.22], [3.07, 7.28, 45.19], [-0.98, 9.86, 45.12], [-3.16, 2.65, 44.64], [-0.52, 6.66, 43.67], [3.8, 8.22, 43.46], [-1.28, 8.69, 43.41], [-1.24, 1.69, 43.2], [1.4, 5.7, 42.23], [3.5, 7.05, 41.75], [-0.55, 9.62, 41.67], [-0.76, 4.01, 40.65], [1.5, 8.34, 40.65], [0.11, 6.28, 39.62], [-1.59, 1.79, 39.54], [-1.23, 8.38, 39.05], [3.29, 6.76, 38.08], [1.26, 5.99, 37.89], [-2.55, 2.52, 37.83], [-0.3, 10.32, 37.62], [-0.05, 0.14, 36.65], [0.31, 6.73, 36.17], [-1.39, 2.24, 36.1], [1.5, 8.73, 35.07], [-2.66, 10.92, 35.07], [3.56, 7.42, 34.01], [-0.65, 9.75, 33.96], [-3.03, 2.85, 33.89], [-0.13, 6.69, 32.1], [-4.29, 12.79, 32.38], [-0.93, 8.7, 32.16], [-0.9, 1.96, 32.31], [1.57, 6.29, 30.1], [-4.65, 11.76, 30.6], [-0.15, 9.8, 30.55], [-1.83, 2.11, 29.99], [-5.31, 6.24, 50.93], [-6.59, 4.2, 50.87], [-4.14, 8.33, 50.82], [-1.8, 8.06, 50.0], [-3.52, 4.56, 49.17], [-5.57, 3.79, 49.08], [-5.11, 8.88, 49.05], [1.41, 3.84, 48.9], [-2.61, 6.44, 47.64], [-6.53, 4.42, 47.32], [-4.01, 8.51, 47.29], [-5.39, 6.43, 46.22], [-1.0, 4.34, 46.22], [-3.35, 5.14, 45.19], [1.16, 3.44, 45.12], [-5.3, 9.06, 44.64], [-6.94, 4.52, 43.67], [-2.62, 6.08, 43.46], [0.86, 2.27, 43.41], [-3.38, 8.11, 43.2], [-5.02, 3.56, 42.23], [-2.92, 4.91, 41.75], [1.59, 3.21, 41.67], [-2.89, 10.43, 40.65], [-4.92, 6.2, 40.65], [-6.31, 4.14, 39.62], [-3.73, 8.21, 39.54], [0.9, 1.96, 39.05], [-3.12, 4.62, 38.08], [-5.15, 3.85, 37.89], [-4.69, 8.94, 37.83], [1.84, 3.9, 37.62], [-2.19, 6.56, 36.65], [-6.11, 4.59, 36.17], [-3.53, 8.65, 36.1], [-4.92, 6.59, 35.07], [-0.52, 4.5, 35.07], [-2.85, 5.35, 33.95], [1.67, 3.74, 33.97], [-4.66, 9.18, 33.51], [-6.54, 4.96, 32.5], [-2.24, 6.09, 32.07], [1.18, 2.73, 32.22], [-3.02, 8.15, 31.79], [-4.66, 3.62, 31.58], [-2.68, 4.77, 30.53], [1.58, 3.69, 30.44], [-2.44, 10.85, 29.91]], "relaxed_positions_A": [[-2.14, 6.43, 6.72], [-4.28, 4.29, 6.67], [-4.28, 4.29, 9.66], [-2.14, 6.42, 9.63], [-2.14, 6.42, 12.64], [-4.28, 4.28, 12.64], [-4.28, 4.28, 15.67], [-2.14, 6.42, 15.67], [-2.14, 6.42, 18.69], [-4.28, 4.28, 18.69], [-4.28, 4.28, 21.72], [-2.14, 6.42, 21.72], [-2.13, 6.41, 24.73], [-4.26, 4.27, 24.75], [-4.25, 4.35, 27.74], [-2.13, 6.5, 27.63], [-2.14, 10.71, 6.72], [-4.28, 8.56, 6.67], [-4.28, 8.56, 9.66], [-2.14, 10.7, 9.63], [-2.14, 10.69, 12.64], [-4.28, 8.56, 12.64], [-4.28, 8.56, 15.67], [-2.14, 10.69, 15.67], [-2.14, 10.69, 18.69], [-4.28, 8.56, 18.69], [-4.28, 8.56, 21.72], [-2.14, 10.69, 21.72], [-2.14, 10.69, 24.69], [-4.3, 8.56, 24.77], [-4.31, 8.49, 27.73], [-2.16, 10.7, 27.55], [-6.41, 6.43, 6.72], [-0.0, 0.01, 6.67], [0.0, 0.01, 9.66], [-6.42, 6.42, 9.63], [-6.42, 6.42, 12.64], [0.0, 0.0, 12.64], [0.0, 0.0, 15.67], [-6.42, 6.42, 15.67], [-6.42, 6.42, 18.69], [0.0, 0.0, 18.69], [0.0, 0.0, 21.72], [-6.42, 6.42, 21.72], [-6.43, 6.41, 24.72], [4.25, 8.54, 24.74], [-8.53, 4.27, 27.75], [-6.39, 6.31, 27.61], [2.14, 6.43, 6.72], [-0.0, 4.29, 6.67], [0.0, 4.29, 9.66], [2.13, 6.42, 9.63], [2.14, 6.42, 12.64], [0.0, 4.28, 12.64], [0.0, 4.28, 15.67], [2.14, 6.42, 15.67], [2.14, 6.42, 18.69], [0.0, 4.28, 18.69], [0.0, 4.28, 21.72], [2.14, 6.42, 21.72], [2.12, 6.41, 24.75], [-0.0, 4.27, 24.78], [-0.0, 4.26, 27.85], [2.06, 6.41, 27.71], [-2.14, 2.15, 6.72], [-0.0, 8.56, 6.67], [0.0, 8.56, 9.66], [-2.14, 2.14, 9.63], [-2.14, 2.14, 12.64], [0.0, 8.56, 12.64], [0.0, 8.56, 15.67], [-2.14, 2.14, 15.67], [-2.14, 2.14, 18.69], [0.0, 8.56, 18.69], [0.0, 8.56, 21.72], [-2.14, 2.14, 21.72], [-2.14, 2.14, 24.73], [0.0, 8.57, 24.74], [-0.06, 8.55, 27.75], [-2.12, 2.13, 27.65], [1.13, 8.4, 50.98], [-0.15, 6.36, 50.92], [-1.98, 1.93, 50.87], [0.36, 1.66, 50.05], [2.91, 6.71, 49.22], [0.87, 5.94, 49.13], [-2.95, 2.48, 49.1], [-0.71, 10.27, 48.95], [3.82, 8.59, 47.69], [-0.1, 6.57, 47.37], [-1.85, 2.11, 47.34], [1.04, 8.59, 46.27], [-3.12, 10.78, 46.27], [3.09, 7.3, 45.24], [-0.96, 9.87, 45.17], [-3.14, 2.66, 44.69], [-0.5, 6.68, 43.71], [3.82, 8.24, 43.5], [-1.26, 8.71, 43.46], [-1.22, 1.71, 43.25], [1.42, 5.72, 42.28], [3.52, 7.07, 41.8], [-0.53, 9.64, 41.72], [-0.74, 4.03, 40.7], [1.52, 8.36, 40.69], [0.12, 6.3, 39.67], [-1.57, 1.81, 39.58], [-1.21, 8.39, 39.1], [3.31, 6.77, 38.13], [1.28, 6.01, 37.93], [-2.53, 2.54, 37.88], [-0.28, 10.33, 37.67], [-0.03, 0.16, 36.7], [0.33, 6.74, 36.22], [-1.37, 2.25, 36.14], [1.52, 8.75, 35.12], [-2.64, 10.94, 35.11], [3.6, 7.45, 34.11], [-0.64, 9.76, 34.05], [-3.01, 2.84, 33.84], [-0.13, 6.7, 32.21], [-4.27, 12.79, 32.44], [-0.93, 8.71, 32.25], [-0.87, 1.96, 32.35], [1.52, 6.36, 30.14], [-4.65, 11.72, 30.69], [-0.12, 9.78, 30.64], [-1.77, 2.08, 30.02], [-5.29, 6.26, 50.98], [-6.57, 4.22, 50.92], [-4.12, 8.34, 50.87], [-1.78, 8.08, 50.05], [-3.5, 4.57, 49.22], [-5.55, 3.8, 49.13], [-5.09, 8.9, 49.1], [1.43, 3.86, 48.95], [-2.59, 6.45, 47.69], [-6.51, 4.44, 47.37], [-3.99, 8.52, 47.34], [-5.38, 6.45, 46.27], [-0.98, 4.36, 46.27], [-3.33, 5.16, 45.24], [1.18, 3.46, 45.17], [-5.28, 9.08, 44.69], [-6.92, 4.54, 43.71], [-2.6, 6.1, 43.5], [0.88, 2.29, 43.46], [-3.36, 8.13, 43.25], [-5.0, 3.58, 42.28], [-2.9, 4.93, 41.8], [1.61, 3.22, 41.72], [-2.87, 10.45, 40.7], [-4.9, 6.22, 40.69], [-6.29, 4.16, 39.67], [-3.71, 8.22, 39.58], [0.92, 1.98, 39.1], [-3.1, 4.63, 38.13], [-5.13, 3.87, 37.93], [-4.67, 8.96, 37.88], [1.86, 3.92, 37.67], [-2.17, 6.57, 36.7], [-6.09, 4.6, 36.22], [-3.51, 8.67, 36.14], [-4.9, 6.61, 35.12], [-0.5, 4.52, 35.11], [-2.84, 5.34, 34.05], [1.68, 3.71, 34.07], [-4.74, 9.24, 33.48], [-6.51, 4.96, 32.54], [-2.24, 6.09, 32.15], [1.22, 2.74, 32.27], [-3.02, 8.15, 31.9], [-4.69, 3.62, 31.51], [-2.65, 4.76, 30.6], [1.63, 3.75, 30.54], [-2.44, 10.8, 29.95]], "largest_force_eV_per_A": 0.043}, "notes_on_the_results": {"warnings": ["r²SCAN all but closes LaP's gap, so its edges are less sure.", "Ag₂SiS₃'s bare levels, and so the dipole, are those of its partly filled plane, and may be far from a real surface's. So may the line-up, where the crystals hardly bond.", "The joined cell has rearranged, moving an atom of Ag in Ag₂SiS₃ by 2.6 Å, and another search could end elsewhere."]}, "run_times": ["structure search with the learned potential PET-MAD and D3 (176 atoms): 283 s on 16 vCPUs (AMD EPYC).", "r²SCAN+rVV10 potentials and edges of a bulk crystal in our DFT code, 2 runs (2 to 24 atoms): 5 to 13 s each on 16 vCPUs (AMD EPYC).", "HSE06 band edges of a bulk crystal in our DFT code (2 atoms): 6 s on 16 vCPUs (AMD EPYC).", "HSE06 band edges of a bulk crystal in our DFT code (24 atoms): 30 s on 60 vCPUs (AMD EPYC).", "r²SCAN+rVV10 relaxation of a slab in our DFT code, 5 runs (80 to 176 atoms): 55 to 751 s each on 16 vCPUs (AMD EPYC, Intel Xeon).", "r²SCAN+rVV10 single point of a slab in our DFT code, 5 runs (80 to 176 atoms): 18 to 403 s each on 16 vCPUs (AMD EPYC, Intel Xeon)."]}